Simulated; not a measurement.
{"formula": "MgHf2O5", "space_group": "Cmcm", "property": "Bader charges", "method": {"name": "r²SCAN, with Bader's analysis of the density", "program": "our DFT code", "known_error": "In our tests on over 100 crystals, our DFT code's and VASP's mean charges of an element differed by 0.01 e in the median, and by about 0.3 e at most, in perchlorates, where our DFT code's match a calculation with all the electrons."}, "notes": ["Sites are numbered by element in the order of the structure's list, and are given only where an element's atoms differ by 0.05 e or more.", "A Bader charge is not an oxidation state: in a salt it's usually smaller, and in an alloy it also counts how the atoms share the space.", "Our own script averages the atoms' charges, and gives any maximum of the density on a bond between two like atoms of a non-metal or metalloid to those atoms.", "The values leave out spin–orbit coupling.", "The remaining notes are on the crystal's structure and ground state.", "The gap in r²SCAN is typically 20 to 30% too narrow, by our tests."], "structure": {"cell": {"a": 3.953, "b": 10.297, "c": 10.407}, "sites": [["Mg", "4c", 0, 0.1854, 0.25], ["Hf", "8f", 0, 0.1369, 0.5684], ["O", "4c", 0, 0.7718, 0.25], ["O", "8f", 0, 0.049, 0.1136], ["O", "8f", 0, 0.3063, 0.0672]], "relaxed_in": "r²SCAN", "starting_structure": "a guess, made by putting other elements into another crystal's structure, and relaxing or resizing it with learned potentials"}, "values": {"mean_charges_e": {"Mg": 1.77, "Hf": 2.7, "O": -1.43}, "charges_of_unlike_sites_e": {"O1": -1.5, "O2": -1.4, "O3": -1.43}, "mean_basin_volumes_Å3": {"Mg": 5.0, "Hf": 10.3, "O": 16.0}}, "ground_state": {"method": "r²SCAN", "program": "our DFT code", "energy_above_hull_meV_per_atom": 42, "magnetic_order": "none"}, "run_times": {"this_property": ["Our DFT code, r²SCAN single point with Bader charges (16 atoms, 180 k-points): 13 s on 4 vCPUs (AMD EPYC)."]}}